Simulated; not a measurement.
{"material": "Fm-3m CaF₂(110) on Pnma Sn₂S₃(101)", "family": "junctions of semiconductors and insulators", "design": {"substrate": "Sn2S3", "film": "CaF2", "fit": 1}, "method": "One abrupt interface between two stoichiometric slabs in vacuum, at 0 K, with the film strained to the substrate. Indices are on the axes of each space group's standard setting. Each crystal was relaxed beforehand in r²SCAN+rVV10 in VASP. The learned potential PET-MAD ranked its faces and endings, and with D3 chose the arrangement, and but for magnetic metals and some other magnets set the film's thinning and inner displacements and each slab's far face, which DFT holds as they are. r²SCAN+rVV10 in our DFT code (PAW, 480 eV, dipole correction) relaxed up to 6 Å on each side of the interface, and the same atoms of each slab alone, for up to three pairs of endings. The values are those of the pair with the highest work of separation less the cost of its two cuts, which is the potential's less what the bare slabs gain in DFT. Band edges are those of the unstrained bulk crystals in HSE06, plus any spin–orbit shift from r²SCAN in VASP, lined up by the atoms' potentials in each slab's middle, and followed to the interface along any field there.", "check_against_measurements": {"summary": "The valence offsets were compared with published measurements on 103 pairs, whatever face was measured, and the conduction offsets on 40, many of them derived from measured gaps. They were 0.91 and 0.93 eV off (root mean square). Half of the valence offsets were within 0.38 eV, but 19 missed by over 1 eV, and the worst by 3.9 eV. Sorted afterwards, those with a face that is said to be made neutral by a partly filled plane, or with a warning of a field, did no better than predicting no change, and those with a gap of over 6 eV were about 1.2 eV off. The work and the dipole are unchecked. About a fifth of the library was added after this comparison: most of its magnets, ordered alloys and semimetals, every crystal of over 24 atoms, and those with Pr, Nd or a noble gas.", "properties": {"valence offset": {"bar": "missed, with a mean error in a change of 0.92 eV, against a bar of 0.35 and 1.76 for predicting no change", "least_change_taken_as_resolved": "0.95 eV"}, "conduction offset": {"bar": "missed, with a mean error in a change of 0.70 eV, against a bar of 0.35 and 1.42 for predicting no change", "least_change_taken_as_resolved": "0.95 eV"}}}, "known_limit": "Our DFT code often warns that a k-mesh, which is shifted off Γ, lacks the crystal's symmetry. For 107 bulk crystals with that warning, the HSE06 gaps were within 0.1 eV of VASP's. Its effect on the slabs is untested.", "warnings": ["Nothing tests how far the two crystals would react in time, or whether this interface could be grown. Other faces, endings or oxygen contents can give very different values."], "substrate": {"formula": "Sn2S3", "space_group": "Pnma", "lattice_lengths_A": [8.954, 3.755, 14.103], "face": "(101)", "cells_in_the_ending": 1, "outer_planes_before_relaxing": "Sn, S at 1.1 Å, SnS₂ at 2.4 Å", "on_the_relaxed_bare_face": "each element's outermost atom lies at a depth of 0.0 Å for Sn and 0.9 Å for S", "hse06_gap_eV": 1.22, "r2scan_rvv10_gap_without_spin_orbit_coupling_eV": 0.81, "spin_orbit_coupling_included": true, "bare_ionisation_energy_eV": 5.07, "bare_electron_affinity_eV": 3.85}, "film": {"formula": "CaF2", "space_group": "Fm-3m", "lattice_lengths_A": [5.427, 5.427, 5.427], "face": "(110)", "cells_in_the_ending": 1, "outer_planes_before_relaxing": "CaF₂, CaF₂ at 1.9 Å", "on_the_relaxed_bare_face": "each element's outermost atom lies at a depth of 0.0 Å for F and 0.2 Å for Ca", "note": "The lattice lengths are the unstrained crystal's, and the bare levels the strained film's.", "hse06_gap_eV": 9.49, "r2scan_rvv10_gap_without_spin_orbit_coupling_eV": 7.94, "spin_orbit_coupling_included": false, "bare_ionisation_energy_eV": 8.92, "bare_electron_affinity_eV": -0.57}, "fit": "3 cells of CaF₂(110) on 1 of Sn₂S₃(101), with [1-10] along [010], in 62.7 Å² and 150 atoms; the film is strained by +2.6% and −2.1% in the plane and +0.3% along its normal", "values": {"valence_offset_eV": -4.33, "conduction_offset_eV": 3.94, "work_of_separation_J_per_m2": 0.18, "shortest_distance_across_A": 2.88, "interface_dipole_eV": -0.48, "alignment": "straddling (type I), with the lower conduction edge in Sn₂S₃ and the higher valence edge in Sn₂S₃"}, "standard_errors": {}, "definitions": {"valence_offset_eV": "The film's valence edge less the substrate's.", "conduction_offset_eV": "The film's conduction edge less the substrate's.", "work_of_separation_J_per_m2": "The energy to part the interface into two relaxed slabs, with the film still strained.", "shortest_distance_across_A": "The shortest distance between an atom of the substrate and one of the film.", "interface_dipole_eV": "How far joining raises the film's levels against the substrate's, from where a common vacuum level puts them."}, "search": ["the learned potential PET-MAD, with D3's dispersion, relaxed 32 placings, and has a work of separation of 0.23 J/m² for this one", "Sn₂S₃ ends, before relaxing and in one cell of its face, in Sn, S at 1.1 Å, SnS₂ at 2.4 Å", "CaF₂ ends, before relaxing and in one cell of its face, in CaF₂, CaF₂ at 1.9 Å"], "other_endings": [], "bonding": "shortest distance across 2.88 Å (F–Sn, the film's atom first); contacts within 1.17 times their covalent radii and 0.7 Å of both atoms' shortest: Ca–Sn 3.2 per nm² at 3.38–3.50 Å", "structure": {"cell_A": [[3.755, 0.0, 0.0], [0.0, 16.705, 0.0], [0.0, 0.0, 57.6]], "symbols": "Sn S S S Sn Sn S Sn S S S S Sn S Sn Sn S S Sn S S Sn S S Sn Sn S Sn S S S S Sn S Sn Sn S S Sn S S Sn S S Sn Sn S Sn S S S S Sn S Sn Sn S S S Sn Ca F F Ca F F Ca F F Ca F F Ca F F Ca F F Ca F F Ca F F Ca F F Ca F F Ca F F Ca F F Ca F F Ca F F Ca F F Ca F F Ca F F Ca F F Ca F F Ca F F Ca F F Ca F F Ca F F Ca F F Ca F F Ca F F Ca F F Ca F F Ca F F Ca F F", "substrate_atoms": 60, "positions_from_the_learned_potential_A": [[0.95, 12.47, 7.06], [2.82, 10.97, 8.02], [0.94, 5.2, 9.25], [0.94, 13.75, 9.32], [0.94, 7.85, 9.51], [2.82, 12.24, 10.27], [2.82, 2.43, 10.87], [2.82, 4.97, 10.98], [0.94, 10.69, 11.16], [2.82, 7.53, 11.28], [0.94, 16.43, 12.42], [2.82, 13.38, 12.52], [0.94, 2.23, 12.66], [0.94, 4.82, 12.79], [0.94, 11.83, 13.48], [2.82, 16.04, 14.2], [2.82, 10.33, 14.36], [2.82, 2.07, 14.42], [0.94, 7.5, 14.49], [0.94, 13.15, 15.6], [2.82, 6.05, 15.63], [2.82, 11.69, 16.74], [0.94, 0.42, 16.81], [0.94, 8.87, 16.87], [0.94, 3.16, 17.03], [2.82, 7.37, 17.77], [2.82, 14.38, 18.44], [2.82, 0.25, 18.55], [0.94, 5.84, 18.74], [2.82, 2.74, 18.84], [0.94, 11.65, 19.95], [2.82, 8.56, 20.05], [0.94, 14.15, 20.24], [0.94, 0.02, 20.35], [0.94, 7.03, 21.02], [2.82, 11.24, 21.76], [2.82, 5.53, 21.92], [2.82, 13.98, 21.98], [0.94, 2.71, 22.05], [0.94, 8.35, 23.16], [2.82, 1.25, 23.19], [2.82, 6.89, 24.3], [0.94, 12.33, 24.37], [0.94, 4.07, 24.43], [0.94, 15.07, 24.59], [2.82, 2.56, 25.31], [2.82, 9.59, 26.33], [2.82, 12.19, 26.16], [0.93, 1.02, 26.25], [2.82, 14.69, 26.36], [0.95, 7.1, 28.3], [2.81, 3.81, 27.48], [0.95, 9.64, 28.16], [0.95, 12.15, 27.97], [0.93, 2.29, 28.44], [2.83, 7.06, 30.12], [2.8, 0.79, 29.43], [2.83, 9.68, 29.96], [0.94, 3.77, 30.45], [2.79, 2.3, 31.6], [1.03, 13.33, 50.33], [2.91, 12.01, 50.54], [2.91, 14.64, 50.53], [2.91, 16.11, 48.68], [1.03, 14.72, 48.56], [1.03, 11.94, 48.56], [1.03, 13.33, 46.64], [2.91, 11.93, 46.67], [2.91, 14.73, 46.67], [2.91, 16.11, 44.74], [1.03, 14.71, 44.74], [1.03, 11.95, 44.74], [1.03, 13.33, 42.81], [2.91, 11.93, 42.81], [2.91, 14.73, 42.81], [2.91, 16.11, 40.89], [1.03, 14.71, 40.89], [1.03, 11.95, 40.89], [1.03, 13.33, 38.97], [2.91, 11.93, 38.97], [2.91, 14.73, 38.97], [2.9, 16.08, 37.07], [1.03, 14.71, 37.02], [1.03, 11.96, 37.01], [1.02, 13.27, 35.01], [2.9, 11.91, 35.09], [2.9, 14.7, 35.13], [2.9, 16.02, 33.34], [1.02, 14.77, 33.15], [1.02, 11.86, 33.13], [1.03, 7.76, 50.33], [2.91, 6.45, 50.54], [2.91, 9.08, 50.53], [2.91, 10.54, 48.68], [1.03, 9.15, 48.56], [1.03, 6.37, 48.56], [1.03, 7.76, 46.64], [2.91, 6.36, 46.67], [2.91, 9.16, 46.67], [2.91, 10.55, 44.74], [1.03, 9.14, 44.74], [1.03, 6.38, 44.74], [1.03, 7.76, 42.81], [2.91, 6.36, 42.81], [2.91, 9.16, 42.81], [2.91, 10.55, 40.89], [1.03, 9.14, 40.89], [1.03, 6.38, 40.89], [1.03, 7.76, 38.97], [2.91, 6.36, 38.97], [2.91, 9.16, 38.97], [2.9, 10.56, 37.05], [1.03, 9.15, 37.01], [1.03, 6.38, 37.03], [1.03, 7.85, 35.03], [2.91, 6.44, 35.17], [2.9, 9.2, 35.08], [2.9, 10.54, 33.21], [1.02, 9.18, 33.09], [1.04, 6.35, 33.17], [1.03, 2.19, 50.33], [2.91, 0.88, 50.54], [2.91, 3.51, 50.53], [2.91, 4.98, 48.68], [1.03, 3.58, 48.56], [1.03, 0.8, 48.56], [1.03, 2.19, 46.64], [2.91, 0.79, 46.67], [2.91, 3.6, 46.67], [2.91, 4.98, 44.74], [1.03, 3.57, 44.74], [1.03, 0.81, 44.74], [1.03, 2.19, 42.81], [2.91, 0.79, 42.81], [2.91, 3.6, 42.81], [2.91, 4.98, 40.89], [1.03, 3.57, 40.89], [1.03, 0.81, 40.89], [1.03, 2.19, 38.97], [2.91, 0.79, 38.97], [2.91, 3.6, 38.97], [2.91, 5.0, 37.09], [1.03, 3.57, 37.04], [1.03, 0.8, 37.01], [1.03, 2.2, 35.12], [2.9, 0.79, 35.07], [2.91, 3.6, 35.17], [2.92, 5.1, 33.42], [1.04, 3.7, 33.34], [1.02, 0.72, 33.04]], "relaxed_positions_A": [[0.95, 12.47, 7.06], [2.82, 10.97, 8.02], [0.94, 5.2, 9.25], [0.94, 13.75, 9.32], [0.94, 7.85, 9.51], [2.82, 12.24, 10.27], [2.82, 2.43, 10.87], [2.82, 4.97, 10.98], [0.94, 10.69, 11.16], [2.82, 7.53, 11.28], [0.94, 16.43, 12.42], [2.82, 13.38, 12.52], [0.94, 2.23, 12.66], [0.94, 4.82, 12.79], [0.94, 11.83, 13.48], [2.82, 16.04, 14.2], [2.82, 10.33, 14.36], [2.82, 2.07, 14.42], [0.94, 7.5, 14.49], [0.94, 13.15, 15.6], [2.82, 6.05, 15.63], [2.82, 11.69, 16.74], [0.94, 0.42, 16.81], [0.94, 8.87, 16.87], [0.94, 3.16, 17.03], [2.82, 7.37, 17.77], [2.82, 14.38, 18.44], [2.82, 0.25, 18.55], [0.94, 5.84, 18.74], [2.82, 2.74, 18.84], [0.94, 11.65, 19.95], [2.82, 8.56, 20.05], [0.94, 14.15, 20.24], [0.94, 0.02, 20.35], [0.94, 7.03, 21.02], [2.82, 11.24, 21.76], [2.82, 5.53, 21.92], [2.82, 13.98, 21.98], [0.94, 2.71, 22.05], [0.94, 8.35, 23.16], [2.82, 1.25, 23.19], [2.82, 6.89, 24.3], [0.94, 12.33, 24.37], [0.94, 4.07, 24.43], [0.94, 15.07, 24.59], [2.82, 2.57, 25.29], [2.82, 9.59, 26.34], [2.82, 12.2, 26.16], [0.94, 1.03, 26.25], [2.82, 14.69, 26.38], [0.95, 7.11, 28.32], [2.82, 3.85, 27.46], [0.95, 9.65, 28.16], [0.94, 12.15, 27.98], [0.94, 2.34, 28.41], [2.83, 7.07, 30.13], [2.81, 0.85, 29.4], [2.83, 9.69, 29.97], [0.95, 3.79, 30.46], [2.81, 2.3, 31.56], [1.03, 13.33, 50.34], [2.9, 12.02, 50.54], [2.9, 14.65, 50.54], [2.9, 16.12, 48.68], [1.03, 14.72, 48.57], [1.03, 11.94, 48.57], [1.02, 13.33, 46.65], [2.9, 11.93, 46.68], [2.9, 14.74, 46.68], [2.9, 16.12, 44.75], [1.02, 14.72, 44.75], [1.02, 11.95, 44.75], [1.02, 13.33, 42.82], [2.9, 11.93, 42.82], [2.9, 14.74, 42.82], [2.9, 16.12, 40.9], [1.02, 14.72, 40.9], [1.02, 11.95, 40.9], [1.02, 13.33, 38.97], [2.9, 11.93, 38.97], [2.9, 14.74, 38.97], [2.9, 16.09, 37.08], [1.02, 14.71, 37.05], [1.02, 11.95, 37.04], [1.02, 13.27, 35.04], [2.9, 11.91, 35.12], [2.9, 14.69, 35.17], [2.9, 16.02, 33.38], [1.02, 14.76, 33.23], [1.02, 11.86, 33.18], [1.03, 7.76, 50.34], [2.9, 6.45, 50.54], [2.9, 9.08, 50.54], [2.9, 10.55, 48.68], [1.03, 9.16, 48.57], [1.03, 6.37, 48.57], [1.02, 7.76, 46.65], [2.9, 6.36, 46.68], [2.9, 9.17, 46.68], [2.9, 10.55, 44.75], [1.02, 9.15, 44.75], [1.02, 6.38, 44.75], [1.02, 7.76, 42.82], [2.9, 6.36, 42.82], [2.9, 9.17, 42.82], [2.9, 10.55, 40.9], [1.02, 9.15, 40.9], [1.02, 6.38, 40.9], [1.02, 7.76, 38.97], [2.9, 6.36, 38.97], [2.9, 9.17, 38.97], [2.9, 10.56, 37.06], [1.02, 9.15, 37.04], [1.02, 6.38, 37.06], [1.02, 7.84, 35.05], [2.9, 6.44, 35.2], [2.9, 9.2, 35.11], [2.9, 10.54, 33.23], [1.02, 9.19, 33.15], [1.03, 6.36, 33.23], [1.03, 2.2, 50.34], [2.9, 0.88, 50.54], [2.9, 3.51, 50.54], [2.9, 4.98, 48.68], [1.03, 3.59, 48.57], [1.03, 0.8, 48.57], [1.02, 2.2, 46.65], [2.9, 0.79, 46.68], [2.9, 3.6, 46.68], [2.9, 4.98, 44.75], [1.02, 3.58, 44.75], [1.02, 0.81, 44.75], [1.02, 2.2, 42.82], [2.9, 0.79, 42.82], [2.9, 3.6, 42.82], [2.9, 4.98, 40.9], [1.02, 3.58, 40.9], [1.02, 0.81, 40.9], [1.02, 2.2, 38.97], [2.9, 0.79, 38.97], [2.9, 3.6, 38.97], [2.9, 5.0, 37.1], [1.02, 3.57, 37.07], [1.02, 0.81, 37.05], [1.02, 2.2, 35.13], [2.9, 0.78, 35.13], [2.9, 3.6, 35.21], [2.91, 5.1, 33.44], [1.03, 3.73, 33.4], [1.01, 0.7, 33.15]], "largest_force_eV_per_A": 0.04}, "run_times": ["structure search with the learned potential PET-MAD and D3 (150 atoms): 528 s on 16 vCPUs (AMD EPYC).", "r²SCAN+rVV10 potentials and edges of a bulk crystal in our DFT code, 2 runs (3 to 20 atoms): 9 to 20 s each on 16 vCPUs (AMD EPYC, Intel Xeon).", "HSE06 band edges of a bulk crystal in our DFT code (20 atoms): 7 s on 60 vCPUs (AMD EPYC).", "HSE06 band edges of a bulk crystal in our DFT code (3 atoms): 5 s on 16 vCPUs (Intel Xeon).", "r²SCAN+rVV10 relaxation of a slab in our DFT code, 3 runs (60 to 150 atoms): 61 to 508 s each on 16 vCPUs (AMD EPYC, Intel Xeon).", "r²SCAN+rVV10 single point of a slab in our DFT code, 3 runs (60 to 150 atoms): 50 to 299 s each on 16 vCPUs (AMD EPYC, Intel Xeon)."]}